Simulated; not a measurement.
{"material": "Cu2ScAl", "structure_type": "Heusler", "space_group": "Fm-3m (225)", "method": "Plane-wave PAW DFT, on a perfect, fully ordered crystal. r²SCAN, PBEsol and RPBE each relaxed it at 0 K within its space group, and searched its primitive cell for a lower electronic or magnetic state. Each keeps its own lattice. The main method is r²SCAN, whose lattice and moments any further method takes, with no such search. Spin–orbit coupling is left out unless it's named. The values are thermal means at 295 K over the interpolated bands' Fermi surface, of both spins. ρλ is the resistivity times the mean free path if every state has the same path, and at equal specularity and reflection a lower one usually means that walls and grain boundaries cost less. Its mean is that of the mean conductivity. The ballistic conductance is per area of the named plane. Sheets are counted in the double-zone scheme where the space group sticks bands together. These values have no lab check of their own.", "conventional_cell_by_method": {"r²SCAN": {"a_A": 6.1594}, "PBEsol": {"a_A": 6.1273}, "RPBE": {"a_A": 6.2758}}, "primitive_cell_in_r²SCAN": {"vectors_A": [[0.0, 3.0797, 3.0797], [3.0797, 0.0, 3.0797], [3.0797, 3.0797, 0.0]], "fractional_sites": [["Sc", 0.5, 0.5, 0.5], ["Al", 0.0, 0.0, 0.0], ["Cu", 0.75, 0.75, 0.75], ["Cu", 0.25, 0.25, 0.25]]}, "by_method": {"r²SCAN": {"rho_lambda_1e-16_ohm_m2": 12.4, "ballistic_conductance_1e15_S_m2": {"(001)": 0.572, "(110)": 0.596, "(111)": 0.637, "mean over all planes": 0.606}, "area_of_both_spins_per_A2": 24.7, "mean_speed_1e5_m_s": 6.72, "states_per_eV_and_atom": 0.366}, "PBEsol": {"rho_lambda_1e-16_ohm_m2": 12.1, "ballistic_conductance_1e15_S_m2": {"(001)": 0.586, "(110)": 0.61, "(111)": 0.652, "mean over all planes": 0.62}, "area_of_both_spins_per_A2": 25.3, "mean_speed_1e5_m_s": 6.39, "states_per_eV_and_atom": 0.387}, "RPBE": {"rho_lambda_1e-16_ohm_m2": 12.5, "ballistic_conductance_1e15_S_m2": {"(001)": 0.569, "(110)": 0.59, "(111)": 0.631, "mean over all planes": 0.6}, "area_of_both_spins_per_A2": 24.4, "mean_speed_1e5_m_s": 6.25, "states_per_eV_and_atom": 0.415}, "r²SCAN with spin–orbit coupling": {"rho_lambda_1e-16_ohm_m2": 12.4, "ballistic_conductance_1e15_S_m2": {"(001)": 0.57, "(110)": 0.594, "(111)": 0.635, "mean over all planes": 0.604}, "area_of_both_spins_per_A2": 24.6, "mean_speed_1e5_m_s": 6.71, "states_per_eV_and_atom": 0.365}, "LAK": {"rho_lambda_1e-16_ohm_m2": 12.9, "ballistic_conductance_1e15_S_m2": {"(001)": 0.548, "(110)": 0.573, "(111)": 0.611, "mean over all planes": 0.582}, "area_of_both_spins_per_A2": 23.7, "mean_speed_1e5_m_s": 6.7, "states_per_eV_and_atom": 0.351}, "TASK": {"rho_lambda_1e-16_ohm_m2": 12.4, "ballistic_conductance_1e15_S_m2": {"(001)": 0.569, "(110)": 0.594, "(111)": 0.635, "mean over all planes": 0.604}, "area_of_both_spins_per_A2": 24.6, "mean_speed_1e5_m_s": 7.18, "states_per_eV_and_atom": 0.342}, "HSE06": {"rho_lambda_1e-16_ohm_m2": 13.4, "ballistic_conductance_1e15_S_m2": {"(001)": 0.529, "(110)": 0.552, "(111)": 0.588, "mean over all planes": 0.56}, "area_of_both_spins_per_A2": 22.8, "mean_speed_1e5_m_s": 7.79, "states_per_eV_and_atom": 0.289}}, "mean_rho_lambda": {"range_across_methods_as_percent_of_their_mean": 10.0, "over_copper's_in_the_same_functional": {"r²SCAN": 1.88, "PBEsol": 1.85, "RPBE": 1.81, "r²SCAN with spin–orbit coupling": 1.89, "LAK": 1.96, "TASK": 1.89, "HSE06": 2.03}}, "sheets_in_r²SCAN_at_0_K_with_at_least_1_percent_of_the_area": [{"copies": 3, "form": "closed, around electrons", "percent_of_the_area": 41.0, "mean_speed_1e5_m_s": 8.33}, {"copies": 12, "form": "closed, around holes", "percent_of_the_area": 59.0, "mean_speed_1e5_m_s": 5.57}], "percent_of_the_projected_states_within_0.1_eV_of_the_Fermi_level_in_r²SCAN": {"Sc s": 1, "Sc d": 47, "Al s": 1, "Al p": 23, "Cu s": 5, "Cu p": 7, "Cu d": 16}, "run_times": ["r²SCAN relaxation of the crystal, with a search for lower electronic states, in the DFT code (4 atoms): 38 s on 32 vCPUs (AMD EPYC).", "PBEsol relaxation of the crystal, with a search for lower electronic states, in the DFT code (4 atoms): 17 s on 32 vCPUs (Intel Xeon).", "RPBE relaxation of the crystal, with a search for lower electronic states, in the DFT code (4 atoms): 31 s on 32 vCPUs (Intel Xeon).", "r²SCAN Fermi surface, in the DFT code (4 atoms): 10 s on 16 vCPUs (AMD EPYC).", "PBEsol Fermi surface, in the DFT code (4 atoms): 7 s on 16 vCPUs (AMD EPYC).", "RPBE Fermi surface, in the DFT code (4 atoms): 5 s on 16 vCPUs (AMD EPYC).", "r²SCAN with spin–orbit coupling Fermi surface, in the DFT code (4 atoms): 20 s on 16 vCPUs (Intel Xeon).", "LAK Fermi surface, in the DFT code (4 atoms): 14 s on 16 vCPUs (AMD EPYC).", "TASK Fermi surface, in the DFT code (4 atoms): 10 s on 16 vCPUs (AMD EPYC).", "HSE06 Fermi surface, in the DFT code (4 atoms): 20 s on 16 vCPUs (AMD EPYC)."]}